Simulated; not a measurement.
{"material": "Imma NiFe₂O₄(101) [spinel (111)] on 4H SiC(10-10)", "family": "junctions of semiconductors and insulators", "design": {"substrate": "SiC 4H", "film": "NiFe2O4", "fit": 1}, "method": "One abrupt interface between two stoichiometric slabs in vacuum, at 0 K, with the film strained to the substrate. Indices are on the axes of each space group's standard setting. Each crystal was relaxed beforehand in r²SCAN+rVV10 in VASP. The learned potential PET-MAD ranked its faces and endings, and with D3 chose the arrangement, and but for magnetic metals and some other magnets set the film's thinning and inner displacements and each slab's far face, which DFT holds as they are. r²SCAN+rVV10 in our DFT code (PAW, 480 eV, dipole correction) relaxed up to 6 Å on each side of the interface, and the same atoms of each slab alone, for up to three pairs of endings. The values are those of the pair with the highest work of separation less the cost of its two cuts, which is the potential's less what the bare slabs gain in DFT. Band edges are those of the unstrained bulk crystals in HSE06, plus any spin–orbit shift from r²SCAN in VASP, lined up by the atoms' potentials in each slab's middle, and followed to the interface along any field there.", "check_against_measurements": {"summary": "The valence offsets were compared with published measurements on 103 pairs, whatever face was measured, and the conduction offsets on 40, many of them derived from measured gaps. They were 0.91 and 0.93 eV off (root mean square). Half of the valence offsets were within 0.38 eV, but 19 missed by over 1 eV, and the worst by 3.9 eV. Sorted afterwards, those with a face that is said to be made neutral by a partly filled plane, or with a warning of a field, did no better than predicting no change, and those with a gap of over 6 eV were about 1.2 eV off. The work and the dipole are unchecked. About a fifth of the library was added after this comparison: most of its magnets, ordered alloys and semimetals, every crystal of over 24 atoms, and those with Pr, Nd or a noble gas.", "properties": {"valence offset": {"bar": "missed, with a mean error in a change of 0.92 eV, against a bar of 0.35 and 1.76 for predicting no change", "least_change_taken_as_resolved": "0.95 eV"}, "conduction offset": {"bar": "missed, with a mean error in a change of 0.70 eV, against a bar of 0.35 and 1.42 for predicting no change", "least_change_taken_as_resolved": "0.95 eV"}}}, "warnings": ["HSE06 can miss a magnet's gap by over 1 eV. It makes those of iron(III)'s and chromium(III)'s oxides too wide, and those of manganese(II)'s compounds too narrow.", "NiFe₂O₄ is an ordered cell, which stands for a crystal whose mixed atoms are usually disordered.", "Nothing tests how far the two crystals would react in time, or whether this interface could be grown. Other faces, endings or oxygen contents can give very different values."], "caution": "Some of these results are doubtful; see the notes after them.", "substrate": {"formula": "SiC", "space_group": "P6_3mc (4H)", "lattice_lengths_A": [3.074, 3.074, 10.063], "face": "(10-10)", "cells_in_the_ending": 1, "outer_planes_before_relaxing": "SiC, Si₂C₂ at 0.9 Å, SiC at 1.8 Å, SiC at 2.7 Å", "on_the_relaxed_bare_face": "each element's outermost atom lies at a depth of 0.0 Å for C and 0.1 Å for Si", "hse06_gap_eV": 3.14, "r2scan_rvv10_gap_without_spin_orbit_coupling_eV": 2.57, "spin_orbit_coupling_included": false, "bare_ionisation_energy_eV": 6.4, "bare_electron_affinity_eV": 3.25}, "film": {"formula": "NiFe2O4", "space_group": "Imma", "lattice_lengths_A": [5.864, 5.865, 8.24], "face": "(101)", "cells_in_the_ending": 2, "outer_planes_before_relaxing": "Ni₂Fe, O₈ at 1.2 Å, Fe₂ at 1.8 Å, Fe₂ at 2.4 Å", "on_the_relaxed_bare_face": "each element's outermost atom lies at a depth of 0.0 Å for Ni, 0.4 Å for O and 1.1 Å for Fe", "note": "The lattice lengths are the unstrained crystal's, and the bare levels the strained film's.", "hse06_gap_eV": 2.51, "r2scan_rvv10_gap_without_spin_orbit_coupling_eV": 0.65, "spin_orbit_coupling_included": false, "bare_ionisation_energy_eV": 5.67, "bare_electron_affinity_eV": 3.16}, "fit": "2 cells of NiFe₂O₄(101) on 2 of SiC(10-10), with [010] along [1-210], in 61.9 Å² and 252 atoms; the film is strained by +4.8% and −0.5% in the plane and −1.0% along its normal", "values": {"valence_offset_eV": -0.4, "conduction_offset_eV": -1.02, "work_of_separation_J_per_m2": 3.13, "shortest_distance_across_A": 1.66, "interface_dipole_eV": -1.12, "alignment": "staggered (type II), with the lower conduction edge in NiFe₂O₄ and the higher valence edge in SiC"}, "standard_errors": {}, "definitions": {"valence_offset_eV": "The film's valence edge less the substrate's.", "conduction_offset_eV": "The film's conduction edge less the substrate's.", "work_of_separation_J_per_m2": "The energy to part the interface into two relaxed slabs, with the film still strained.", "shortest_distance_across_A": "The shortest distance between an atom of the substrate and one of the film.", "interface_dipole_eV": "How far joining raises the film's levels against the substrate's, from where a common vacuum level puts them."}, "search": ["the learned potential PET-MAD, with D3's dispersion, relaxed 32 placings, and has a work of separation of 2.80 J/m² for this one", "SiC ends, before relaxing and in one cell of its face, in SiC, Si₂C₂ at 0.9 Å, SiC at 1.8 Å, SiC at 2.7 Å", "NiFe₂O₄(101) is made neutral by a partly filled outer plane, and ends, before relaxing and in 2 cells of its face, in Ni₂Fe, O₈ at 1.2 Å, Fe₂ at 1.8 Å, Fe₂ at 2.4 Å", "NiFe₂O₄'s indices are on its ordered cell's axes, and its (101) is the (111) face of its parent spinel", "the potential has no spin, and was given Mg in place of Ni and Ga in place of Fe"], "other_endings": [], "bonding": "shortest distance across 1.66 Å (O–Si, the film's atom first); contacts within 1.17 times their covalent radii and 0.7 Å of both atoms' shortest: O–Si 6.5 per nm² at 1.66–1.68 Å, Fe–C 3.2 per nm² at 1.96–2.12 Å, Ni–C 1.6 per nm² at 2.02 Å, Fe–Si 1.6 per nm² at 2.43 Å", "magnetism": ["bulk NiFe₂O₄ is ferrimagnetic, with 1.5 µB on Ni, 4.0 µB on Fe and 3.8 µB on Fe (opposed) and 2.0 µB for each formula unit, which came lowest from 7 collinear starts in VASP's r²SCAN before it was relaxed, by 57 meV for each magnetic atom; longer and non-collinear orders weren't tried, and the real crystal's may differ", "in our DFT code's spheres, which differ from VASP's, its magnetic atoms nearest the interface have 1.4 µB on Ni and 3.0 µB on Fe, against 1.4 µB on Ni and 3.5 µB on Fe at the bare face; inside the slab they have 3.5 to 3.8 µB on Fe and 1.6 µB on Ni", "with spins started as in the bulk, the joined cell has 39.9 µB, and its parts 40.0"], "moments_of_the_structures_atoms_bohr_magnetons": [-0.0, 0.01, -0.0, -0.05, 0.18, -0.0, -0.0, -0.01, -0.0, 0.02, -0.0, -0.01, 0.02, 0.0, 0.0, -0.0, -0.0, 0.0, -0.0, -0.0, 0.0, 0.0, 0.0, -0.0, 0.0, 0.0, -0.0, -0.0, 0.0, 0.0, 0.0, 0.0, 0.0, 0.0, 0.0, 0.0, 0.0, 0.0, 0.0, 0.01, 0.0, -0.0, -0.0, 0.01, 0.0, 0.0, 0.0, 0.05, 0.0, 0.01, 0.0, 0.0, 0.01, 0.04, 0.0, -0.03, -0.0, 0.01, -0.0, -0.05, 0.18, -0.0, -0.0, -0.01, -0.0, 0.02, -0.0, -0.01, 0.02, 0.0, 0.0, -0.0, -0.0, 0.0, -0.0, -0.0, 0.0, 0.0, 0.0, -0.0, 0.0, 0.0, -0.0, 0.0, 0.0, 0.0, 0.0, 0.0, 0.0, 0.0, -0.0, 0.0, 0.0, 0.0, 0.0, 0.0, 0.0, 0.0, -0.0, -0.0, 0.0, 0.0, 0.0, 0.05, 0.01, 0.0, -0.0, 0.0, 0.01, 0.07, -0.0, 0.39, 1.44, 3.45, 1.5, 0.13, 0.14, 0.07, 0.01, 0.11, 0.17, -0.0, 0.15, -3.43, -3.37, 3.58, 3.44, -3.4, -3.41, -0.0, 0.09, 0.05, 0.01, 0.14, -0.01, 0.05, 0.01, 1.55, 1.54, 3.73, 1.6, 1.57, 3.74, 0.04, 0.04, 0.09, 0.09, 0.1, 0.09, 0.02, 0.04, -3.54, -3.53, 3.78, 3.79, -3.54, -3.54, 0.03, 0.03, 0.11, 0.12, 0.11, 0.12, 0.04, 0.04, 1.57, 1.56, 3.76, 1.57, 1.56, 3.76, 0.03, 0.03, 0.11, 0.12, 0.11, 0.12, 0.03, 0.03, -3.54, -3.54, 3.78, 3.78, -3.54, -3.54, 0.03, 0.03, 0.11, 0.12, 0.11, 0.12, 0.04, 0.04, 1.57, 1.56, 3.75, 1.57, 1.56, 3.75, 0.02, 0.02, 0.1, 0.11, 0.1, 0.11, 0.03, 0.03, -3.54, -3.54, 3.77, 3.75, -3.54, -3.54, 0.04, 0.04, 0.1, 0.12, 0.11, 0.13, 0.08, 0.05, 1.59, 1.57, 3.76, 1.54, 1.57, 3.69, 0.14, 0.18, -0.07, 0.03, -0.02, -0.01, 0.0, 0.07, -3.51, -3.68, 3.54, 3.42, -3.53, -3.21, 0.12, 0.07, 0.05, 0.0, -0.06, 0.09, 0.13, 0.04, 1.45, 1.58, 2.98], "structure": {"cell_A": [[6.148, 0.0, 0.0], [0.0, 10.063, 0.0], [0.0, 0.0, 56.0]], "symbols": "Si C Si Si C C Si C Si C Si Si C C Si C Si C Si Si C C Si C Si C Si Si C C Si C Si C Si Si C C Si C Si C Si Si C C Si C Si C Si Si C C Si C Si C Si Si C C Si C Si C Si Si C C Si C Si C Si Si C C Si C Si C Si Si C C Si C Si C Si Si C C Si C Si C Si Si C C Si C Si C Si Si C C Si C Ni Fe Ni O O O O O O O O Fe Fe Fe Fe Fe Fe O O O O O O O O Ni Ni Fe Ni Ni Fe O O O O O O O O Fe Fe Fe Fe Fe Fe O O O O O O O O Ni Ni Fe Ni Ni Fe O O O O O O O O Fe Fe Fe Fe Fe Fe O O O O O O O O Ni Ni Fe Ni Ni Fe O O O O O O O O Fe Fe Fe Fe Fe Fe O O O O O O O O Ni Ni Fe Ni Ni Fe O O O O O O O O Fe Fe Fe Fe Fe Fe O O O O O O O O Ni Ni Fe", "substrate_atoms": 112, "positions_from_the_learned_potential_A": [[1.54, 2.4, 7.45], [1.54, 0.69, 7.39], [3.07, 9.98, 8.0], [3.07, 5.07, 8.3], [3.07, 8.19, 8.23], [3.07, 3.26, 8.01], [1.54, 7.62, 8.97], [1.54, 5.69, 9.04], [0.0, 2.47, 9.95], [6.15, 0.63, 9.91], [1.54, 0.0, 10.78], [1.54, 5.05, 10.84], [1.54, 8.18, 10.82], [1.54, 3.17, 10.77], [3.07, 7.58, 11.68], [3.07, 5.66, 11.69], [1.54, 2.52, 12.58], [1.54, 0.62, 12.58], [3.07, 0.0, 13.47], [3.07, 5.03, 13.47], [3.07, 8.18, 13.47], [3.07, 3.15, 13.47], [1.54, 7.55, 14.35], [1.54, 5.66, 14.35], [0.0, 2.52, 15.24], [0.0, 0.62, 15.24], [1.54, 0.0, 16.13], [1.54, 5.03, 16.13], [1.54, 8.18, 16.13], [1.54, 3.15, 16.13], [3.07, 7.55, 17.01], [3.07, 5.66, 17.01], [1.54, 2.52, 17.9], [1.54, 0.62, 17.9], [3.07, 0.0, 18.79], [3.07, 5.03, 18.79], [3.07, 8.18, 18.79], [3.07, 3.15, 18.79], [1.54, 7.55, 19.68], [1.54, 5.66, 19.68], [6.15, 2.51, 20.57], [0.0, 0.61, 20.6], [1.54, 10.06, 21.5], [1.55, 5.02, 21.41], [1.55, 8.19, 21.48], [1.54, 3.12, 21.41], [3.08, 7.49, 22.34], [3.07, 5.63, 22.26], [1.55, 2.53, 23.21], [1.54, 0.6, 23.34], [0.04, 10.03, 24.28], [6.07, 5.09, 23.86], [0.01, 8.16, 24.22], [0.03, 3.22, 23.99], [1.54, 7.34, 24.9], [1.49, 5.57, 24.75], [4.61, 2.4, 7.45], [4.61, 0.69, 7.39], [6.15, 9.98, 8.0], [6.15, 5.07, 8.3], [6.15, 8.19, 8.23], [6.15, 3.26, 8.01], [4.61, 7.62, 8.97], [4.61, 5.69, 9.04], [3.07, 2.47, 9.95], [3.07, 0.63, 9.91], [4.61, 0.0, 10.78], [4.61, 5.05, 10.84], [4.61, 8.18, 10.82], [4.61, 3.17, 10.77], [6.15, 7.58, 11.68], [6.15, 5.66, 11.69], [4.61, 2.52, 12.58], [4.61, 0.62, 12.58], [6.15, 0.0, 13.47], [6.15, 5.03, 13.47], [6.15, 8.18, 13.47], [6.15, 3.15, 13.47], [4.61, 7.55, 14.35], [4.61, 5.66, 14.35], [3.07, 2.52, 15.24], [3.07, 0.62, 15.24], [4.61, 0.0, 16.13], [4.61, 5.03, 16.13], [4.61, 8.18, 16.13], [4.61, 3.15, 16.13], [6.15, 7.55, 17.01], [6.15, 5.66, 17.01], [4.61, 2.52, 17.9], [4.61, 0.62, 17.9], [6.15, 0.0, 18.79], [6.15, 5.03, 18.79], [6.15, 8.18, 18.79], [6.15, 3.15, 18.79], [4.61, 7.55, 19.68], [4.61, 5.66, 19.68], [3.09, 2.51, 20.57], [3.08, 0.62, 20.61], [4.62, 0.01, 21.52], [4.59, 5.01, 21.41], [4.61, 8.2, 21.48], [4.62, 3.12, 21.46], [6.14, 7.56, 22.33], [6.14, 5.71, 22.16], [4.61, 2.53, 23.31], [4.64, 0.6, 23.4], [3.07, 9.97, 24.16], [3.09, 4.96, 24.07], [3.07, 8.11, 24.17], [3.06, 3.12, 24.05], [4.61, 7.38, 24.98], [4.62, 5.65, 24.75], [2.93, 4.9, 48.61], [1.5, 2.25, 47.48], [0.05, 9.76, 48.4], [1.53, 4.03, 47.76], [4.64, 9.11, 47.7], [3.29, 6.58, 47.9], [0.21, 6.7, 47.99], [6.1, 1.59, 48.14], [3.17, 1.64, 48.02], [4.62, 4.26, 48.04], [1.74, 9.04, 48.17], [4.72, 2.61, 47.34], [1.73, 7.34, 47.3], [4.96, 5.96, 47.08], [3.09, 9.95, 47.45], [4.94, 8.94, 45.86], [1.62, 4.28, 45.88], [4.79, 7.19, 45.53], [1.63, 2.38, 45.61], [6.09, 4.92, 45.56], [3.28, 4.88, 45.49], [3.23, 9.84, 45.55], [0.3, 9.87, 45.54], [1.69, 7.43, 45.44], [4.73, 2.41, 45.51], [0.1, 6.52, 44.33], [3.24, 6.54, 44.39], [4.7, 4.05, 44.42], [3.17, 1.51, 44.42], [0.15, 1.5, 44.44], [1.67, 9.07, 44.43], [4.71, 5.6, 43.29], [1.64, 0.57, 43.29], [0.24, 8.23, 43.21], [3.16, 8.17, 43.18], [3.32, 3.2, 43.21], [0.08, 3.14, 43.18], [1.68, 5.81, 43.25], [4.75, 0.78, 43.25], [1.72, 4.06, 42.62], [4.79, 9.09, 42.62], [1.67, 7.34, 42.02], [4.75, 2.31, 42.02], [1.63, 0.56, 41.42], [4.7, 5.59, 41.42], [1.67, 8.88, 40.79], [4.75, 3.84, 40.79], [3.11, 6.46, 40.83], [0.19, 6.51, 40.86], [0.03, 1.42, 40.83], [3.27, 1.48, 40.86], [4.79, 9.08, 40.75], [1.71, 4.05, 40.75], [3.21, 8.17, 39.65], [0.14, 8.17, 39.66], [1.67, 5.65, 39.66], [0.14, 3.14, 39.65], [3.21, 3.14, 39.66], [4.75, 0.62, 39.66], [1.64, 7.25, 38.56], [4.71, 2.22, 38.56], [3.32, 9.88, 38.48], [0.08, 9.82, 38.45], [0.24, 4.85, 38.48], [3.16, 4.79, 38.45], [4.75, 7.46, 38.52], [1.68, 2.43, 38.52], [4.79, 5.71, 37.89], [1.72, 0.68, 37.89], [4.75, 8.99, 37.29], [1.67, 3.96, 37.29], [4.7, 2.21, 36.69], [1.63, 7.24, 36.69], [4.75, 0.46, 36.06], [1.67, 5.49, 36.06], [0.03, 8.1, 36.1], [3.27, 8.16, 36.13], [3.11, 3.07, 36.1], [0.19, 3.13, 36.13], [1.71, 0.67, 36.02], [4.79, 5.7, 36.02], [0.14, 9.82, 34.92], [3.21, 9.82, 34.92], [4.75, 7.3, 34.93], [3.21, 4.78, 34.92], [0.14, 4.78, 34.92], [1.67, 2.27, 34.93], [4.71, 8.9, 33.83], [1.64, 3.87, 33.83], [0.24, 1.46, 33.75], [3.16, 1.41, 33.72], [3.32, 6.49, 33.75], [0.08, 6.44, 33.72], [1.68, 9.11, 33.79], [4.75, 4.08, 33.79], [1.72, 7.36, 33.16], [4.79, 2.33, 33.16], [1.67, 0.58, 32.56], [4.75, 5.61, 32.56], [1.63, 3.85, 31.96], [4.7, 8.89, 31.96], [1.67, 2.11, 31.33], [4.75, 7.14, 31.33], [3.11, 9.75, 31.36], [0.19, 9.81, 31.4], [0.03, 4.72, 31.36], [3.27, 4.77, 31.4], [4.79, 2.32, 31.29], [1.71, 7.35, 31.29], [3.23, 1.44, 30.02], [0.09, 1.41, 30.3], [1.61, 8.91, 30.15], [0.18, 6.43, 30.3], [3.18, 6.42, 30.3], [4.71, 3.91, 30.29], [1.68, 0.31, 28.77], [4.74, 5.58, 29.13], [3.31, 3.23, 29.09], [0.11, 3.01, 29.09], [0.14, 8.09, 29.04], [3.17, 8.08, 28.96], [4.91, 0.63, 28.77], [1.67, 5.88, 29.01], [4.75, 8.91, 28.44], [1.66, 4.04, 28.38], [6.03, 1.7, 27.55], [2.97, 6.69, 27.62], [4.57, 4.23, 27.68], [1.72, 9.68, 27.01], [4.79, 2.68, 26.7], [1.62, 7.77, 26.63], [0.18, 0.25, 26.05], [3.03, 0.25, 25.84], [2.98, 4.94, 27.06], [0.14, 4.81, 27.18], [1.5, 2.59, 26.93], [4.59, 7.67, 26.79], [3.14, 2.23, 25.95], [0.11, 6.66, 27.62], [0.76, 3.87, 25.71]], "relaxed_positions_A": [[1.54, 2.4, 7.45], [1.54, 0.69, 7.39], [3.07, 9.98, 8.0], [3.07, 5.07, 8.3], [3.07, 8.19, 8.23], [3.07, 3.26, 8.01], [1.54, 7.62, 8.97], [1.54, 5.69, 9.04], [0.0, 2.47, 9.95], [6.15, 0.63, 9.91], [1.54, 0.0, 10.78], [1.54, 5.05, 10.84], [1.54, 8.18, 10.82], [1.54, 3.17, 10.77], [3.07, 7.58, 11.68], [3.07, 5.66, 11.69], [1.54, 2.52, 12.58], [1.54, 0.62, 12.58], [3.07, 0.0, 13.47], [3.07, 5.03, 13.47], [3.07, 8.18, 13.47], [3.07, 3.15, 13.47], [1.54, 7.55, 14.35], [1.54, 5.66, 14.35], [0.0, 2.52, 15.24], [0.0, 0.62, 15.24], [1.54, 0.0, 16.13], [1.54, 5.03, 16.13], [1.54, 8.18, 16.13], [1.54, 3.15, 16.13], [3.07, 7.55, 17.01], [3.07, 5.66, 17.01], [1.54, 2.52, 17.9], [1.54, 0.62, 17.9], [3.07, 0.0, 18.79], [3.07, 5.03, 18.79], [3.07, 8.18, 18.79], [3.07, 3.15, 18.79], [1.54, 7.55, 19.68], [1.54, 5.66, 19.68], [6.15, 2.51, 20.57], [-0.0, 0.62, 20.58], [1.54, 10.07, 21.49], [1.54, 5.02, 21.41], [1.54, 8.19, 21.47], [1.55, 3.13, 21.43], [3.07, 7.53, 22.36], [3.07, 5.65, 22.28], [1.55, 2.5, 23.23], [1.53, 0.61, 23.29], [0.02, 10.03, 24.25], [6.09, 5.05, 23.88], [-0.0, 8.15, 24.17], [0.06, 3.23, 24.06], [1.52, 7.44, 24.99], [1.48, 5.61, 24.74], [4.61, 2.4, 7.45], [4.61, 0.69, 7.39], [6.15, 9.98, 8.0], [6.15, 5.07, 8.3], [6.15, 8.19, 8.23], [6.15, 3.26, 8.01], [4.61, 7.62, 8.97], [4.61, 5.69, 9.04], [3.07, 2.47, 9.95], [3.07, 0.63, 9.91], [4.61, 0.0, 10.78], [4.61, 5.05, 10.84], [4.61, 8.18, 10.82], [4.61, 3.17, 10.77], [6.15, 7.58, 11.68], [6.15, 5.66, 11.69], [4.61, 2.52, 12.58], [4.61, 0.62, 12.58], [6.15, 0.0, 13.47], [6.15, 5.03, 13.47], [6.15, 8.18, 13.47], [6.15, 3.15, 13.47], [4.61, 7.55, 14.35], [4.61, 5.66, 14.35], [3.07, 2.52, 15.24], [3.07, 0.62, 15.24], [4.61, 0.0, 16.13], [4.61, 5.03, 16.13], [4.61, 8.18, 16.13], [4.61, 3.15, 16.13], [6.15, 7.55, 17.01], [6.15, 5.66, 17.01], [4.61, 2.52, 17.9], [4.61, 0.62, 17.9], [6.15, 0.0, 18.79], [6.15, 5.03, 18.79], [6.15, 8.18, 18.79], [6.15, 3.15, 18.79], [4.61, 7.55, 19.68], [4.61, 5.66, 19.68], [3.09, 2.51, 20.58], [3.08, 0.62, 20.59], [4.62, 0.01, 21.51], [4.6, 5.01, 21.41], [4.6, 8.19, 21.47], [4.63, 3.13, 21.48], [6.14, 7.57, 22.33], [6.14, 5.7, 22.19], [4.64, 2.51, 23.34], [4.63, 0.61, 23.35], [3.06, 10.02, 24.17], [3.06, 4.97, 24.03], [3.06, 8.15, 24.18], [3.06, 3.12, 24.09], [4.61, 7.49, 25.02], [4.58, 5.69, 24.7], [2.9, 4.89, 48.58], [1.48, 2.23, 47.45], [0.02, 9.74, 48.37], [1.51, 4.01, 47.73], [4.62, 9.1, 47.66], [3.27, 6.57, 47.86], [0.18, 6.69, 47.96], [6.08, 1.58, 48.11], [3.15, 1.62, 47.98], [4.6, 4.25, 48.01], [1.72, 9.02, 48.13], [4.69, 2.6, 47.3], [1.71, 7.32, 47.27], [4.94, 5.95, 47.04], [3.07, 9.93, 47.42], [4.92, 8.93, 45.82], [1.6, 4.26, 45.85], [4.76, 7.17, 45.5], [1.61, 2.37, 45.57], [6.07, 4.91, 45.52], [3.26, 4.86, 45.46], [3.21, 9.83, 45.52], [0.28, 9.86, 45.5], [1.67, 7.42, 45.4], [4.71, 2.4, 45.47], [0.08, 6.51, 44.29], [3.22, 6.53, 44.36], [4.68, 4.03, 44.39], [3.15, 1.5, 44.38], [0.13, 1.49, 44.41], [1.65, 9.05, 44.39], [4.69, 5.59, 43.25], [1.61, 0.55, 43.25], [0.22, 8.21, 43.18], [3.13, 8.16, 43.14], [3.29, 3.18, 43.18], [0.06, 3.13, 43.14], [1.65, 5.8, 43.22], [4.73, 0.76, 43.22], [1.7, 4.05, 42.59], [4.77, 9.08, 42.59], [1.65, 7.33, 41.99], [4.73, 2.3, 41.99], [1.61, 0.54, 41.38], [4.68, 5.57, 41.38], [1.65, 8.86, 40.75], [4.73, 3.83, 40.75], [3.08, 6.44, 40.79], [0.17, 6.49, 40.83], [0.01, 1.41, 40.79], [3.25, 1.46, 40.83], [4.77, 9.07, 40.72], [1.69, 4.04, 40.72], [3.19, 8.15, 39.62], [0.12, 8.15, 39.62], [1.65, 5.64, 39.62], [0.12, 3.12, 39.62], [3.19, 3.12, 39.62], [4.72, 0.6, 39.62], [1.61, 7.23, 38.52], [4.69, 2.2, 38.52], [3.29, 9.86, 38.45], [0.06, 9.81, 38.41], [0.22, 4.83, 38.45], [3.13, 4.78, 38.41], [4.73, 7.44, 38.49], [1.65, 2.41, 38.49], [4.77, 5.7, 37.86], [1.7, 0.67, 37.86], [4.73, 8.98, 37.26], [1.65, 3.94, 37.26], [4.68, 2.19, 36.65], [1.61, 7.22, 36.65], [4.73, 0.45, 36.02], [1.65, 5.48, 36.02], [0.01, 8.09, 36.06], [3.25, 8.14, 36.1], [3.08, 3.06, 36.06], [0.17, 3.11, 36.1], [1.69, 0.65, 35.99], [4.77, 5.69, 35.99], [0.12, 9.8, 34.89], [3.19, 9.8, 34.89], [4.72, 7.28, 34.89], [3.19, 4.77, 34.89], [0.12, 4.77, 34.89], [1.65, 2.25, 34.89], [4.69, 8.88, 33.79], [1.61, 3.85, 33.79], [0.22, 1.45, 33.72], [3.13, 1.39, 33.68], [3.29, 6.48, 33.72], [0.06, 6.42, 33.68], [1.65, 9.09, 33.76], [4.73, 4.06, 33.76], [1.7, 7.35, 33.13], [4.77, 2.31, 33.13], [1.65, 0.56, 32.52], [4.73, 5.59, 32.52], [1.61, 3.84, 31.92], [4.68, 8.87, 31.92], [1.65, 2.09, 31.29], [4.73, 7.13, 31.29], [3.08, 9.74, 31.33], [0.17, 9.79, 31.37], [0.01, 4.71, 31.33], [3.25, 4.76, 31.37], [4.77, 2.3, 31.26], [1.69, 7.33, 31.26], [3.22, 1.39, 30.06], [0.11, 1.37, 30.15], [1.6, 8.94, 30.15], [0.13, 6.44, 30.26], [3.16, 6.43, 30.22], [4.69, 3.9, 30.24], [1.68, 0.45, 28.95], [4.68, 5.6, 29.03], [3.29, 3.16, 29.05], [-0.02, 3.03, 29.02], [0.09, 8.13, 29.05], [3.11, 8.08, 28.98], [4.83, 0.62, 28.76], [1.57, 5.73, 29.04], [4.67, 8.88, 28.37], [1.62, 3.89, 28.48], [5.88, 1.53, 27.39], [2.95, 6.6, 27.61], [4.53, 4.17, 27.6], [1.72, 9.82, 27.15], [4.75, 2.66, 26.56], [1.53, 7.76, 26.63], [0.12, 0.25, 25.9], [3.0, 0.38, 25.78], [2.86, 4.8, 26.96], [0.04, 4.91, 26.99], [1.4, 2.53, 26.92], [4.64, 7.67, 26.7], [3.03, 2.31, 25.95], [0.13, 6.68, 27.72], [1.06, 4.0, 25.76]], "largest_force_eV_per_A": 0.105}, "notes_on_the_results": {"warnings": ["Alone, the slab of SiC has states deep in its gap, as a face that isn't fully reconstructed does. Its bare levels, the dipole and the work may therefore be far from a real surface's, and so may the line-up where the crystals hardly bond.", "The slab of NiFe₂O₄ carries a field, by which its levels are put 0.27 eV lower at the interface than in its middle. The values are less sure for that.", "NiFe₂O₄'s bare levels, and so the dipole, are those of its partly filled plane, and may be far from a real surface's. So may the line-up, where the crystals hardly bond.", "The joined cell has next to no gap in r²SCAN, so the offsets depend on how the states there are filled.", "The joined cell has rearranged, moving an atom of Ni in NiFe₂O₄ by 2.7 Å, and another search could end elsewhere.", "Alone, the slab of NiFe₂O₄ has rearranged, moving an atom of Fe by 1.8 Å. Its bare levels are that slab's, and the work is measured against it.", "Relaxation hadn't settled in the joined cell (0.10 eV/Å)."]}, "run_times": ["structure search with the learned potential PET-MAD and D3 (252 atoms): 972 s on 16 vCPUs (AMD EPYC).", "r²SCAN+rVV10 potentials and edges of a bulk crystal in our DFT code, 2 runs (8 to 14 atoms): 9 to 14 s each on 16 vCPUs (AMD EPYC).", "HSE06 band edges of a bulk crystal in our DFT code, 2 runs (8 to 14 atoms): 6 to 34 s each on 16 vCPUs (AMD EPYC).", "r²SCAN+rVV10 relaxation of a slab in our DFT code, 3 runs (252 atoms): 3,859 to 4,001 s each on 60 vCPUs (Intel Xeon).", "r²SCAN+rVV10 single point of a slab in our DFT code (252 atoms): 468 s on 60 vCPUs (Intel Xeon).", "r²SCAN+rVV10 relaxation of a slab in our DFT code, 2 runs (112 to 140 atoms): 204 to 986 s each on 16 vCPUs (Intel Xeon).", "r²SCAN+rVV10 single point of a slab in our DFT code, 2 runs (112 to 140 atoms): 28 to 271 s each on 16 vCPUs (Intel Xeon)."]}